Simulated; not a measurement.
{"formula": "CsSnTaS5", "space_group": "P-1", "property": "orbital make-up of the electronic states", "method": {"name": "r²SCAN+rVV10, with Löwdin's projections of the states", "program": "our DFT code", "known_error": "In our tests on 61 crystals, our DFT code and VASP agreed within 0.05 eV on a centre and 1 point on a share nine times in ten, but another choice of orbitals often changes a share by 10 to 60% of itself, and typically moves a centre by 0.1 eV, or by 0.3 for an early metal's d and 0.7 for a metal's p."}, "notes": ["Our DFT code projects the states on free atoms' orbitals, made orthogonal by Löwdin's method, and our own script averages over energy, so counts and shares are approximate.", "A shell's centre is the mean energy of the middle 80% of its filled states, over all its element's atoms, and its marks are the means around their 10% and 90% points. Its count includes its share of the bonds, so a formally empty shell has one too.", "Energies are from the valence-band top, and states are counted down to −17 eV. A shell may have gaps between its marks, so its centre is a mean and needn't be a level. Weight in a distant band can pull a mark far out, and the centre too.", "The shares of the highest filled and the lowest empty state are means over any states that are degenerate with them. Those within 0.3 eV can differ, since a flatter band nearby can outweigh that state.", "The rest of the states lies in shells that aren't named, such as most elements' outer s, or in no orbital, as between the atoms. Most metals' empty p shells aren't projected on, so their neighbours' counts and shares take in part of that weight.", "The empty d shell of Cs isn't projected on, so the other atoms' shares take in part of that weight.", "These states are calculated without spin–orbit coupling, which would split Cs 5p, Sn 5p and Ta 5d.", "The remaining notes are on the crystal's structure and ground state.", "The gap in r²SCAN+rVV10 is typically 20 to 30% too narrow, by our tests."], "structure": {"cell": {"a": 7.191, "b": 7.41, "c": 9.145, "alpha": 71.5, "beta": 77.86, "gamma": 74.22}, "sites": [["Cs", "2i", 0.085, 0.3768, 0.3102], ["Sn", "2i", 0.4809, 0.7108, 0.3632], ["Ta", "2i", 0.2575, 0.9665, 0.9944], ["S", "2i", 0.0659, 0.775, 0.9719], ["S", "2i", 0.1766, 0.8972, 0.284], ["S", "2i", 0.2657, 0.1168, 0.7108], ["S", "2i", 0.4284, 0.6241, 0.6504], ["S", "2i", 0.4328, 0.2356, 0.9966]], "relaxed_in": "r²SCAN+rVV10", "starting_structure": "a guess, made by putting other elements into a known structure and scaling its cell"}, "values": {"filled_shells": {"Cs 5p": {"electrons_per_atom": 6.0, "centre_eV": -7.33, "lower_mark_eV": -7.6, "upper_mark_eV": -7.1}, "Sn 5s": {"electrons_per_atom": 1.2, "centre_eV": -7.92, "lower_mark_eV": -13.4, "upper_mark_eV": -4.5}, "Sn 5p": {"electrons_per_atom": 2.0, "centre_eV": null, "lower_mark_eV": null, "upper_mark_eV": -1.5}, "Ta 5d": {"electrons_per_atom": 3.5, "centre_eV": null, "lower_mark_eV": null, "upper_mark_eV": -1.0}, "S 3p": {"electrons_per_atom": 4.6, "centre_eV": -1.94, "lower_mark_eV": -4.3, "upper_mark_eV": -0.3}}, "shares_within_0.3_eV_of_the_valence_band_top_percent": {"S 3p": 93, "Ta 5d": 3, "Sn 5p": 1, "the rest": 3}, "shares_within_0.3_eV_of_the_conduction_band_bottom_percent": {"Ta 5d": 70, "S 3p": 19, "the rest": 11}, "shares_of_the_highest_filled_state_percent": {"S 3p": 94, "Ta 5d": 2, "Sn 5p": 1, "the rest": 4}, "shares_of_the_lowest_empty_state_percent": {"Ta 5d": 74, "S 3p": 15, "the rest": 11}}, "ground_state": {"method": "r²SCAN+rVV10", "program": "our DFT code", "energy_above_hull_meV_per_atom": 45, "magnetic_order": "none"}, "notes_on_the_results": {"notes": ["Part of Sn 5p lies far down, among the s bands, which pull its lower mark down to −12.2 eV, and can pull its centre too, which comes out at −5.58 eV, so neither is given as a value.", "Part of Ta 5d lies far down, among the s bands, which pull its lower mark down to −9.8 eV, and can pull its centre too, which comes out at −3.24 eV, so neither is given as a value.", "The highest energy at which Cs 5p holds most of the states is −7.17 eV, and the next band begins 0.40 eV above that."]}, "run_times": {"this_property": ["Our DFT code, r²SCAN+rVV10 single point with density of states (16 atoms, 48 k-points, 448-point k-mesh for the density of states): 1.7 min on 16 vCPUs (Intel Xeon)."]}}